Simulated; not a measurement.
{"material": "F-43m AlSb(110) on P-3m1 CaMg₂Sb₂(10-11)", "family": "junctions of semiconductors and insulators", "design": {"substrate": "CaMg2Sb2", "film": "AlSb", "fit": 1}, "method": "One abrupt interface between two stoichiometric slabs in vacuum, at 0 K, with the film strained to the substrate. Indices are on the axes of each space group's standard setting. Each crystal was relaxed beforehand in r²SCAN+rVV10 in VASP. The learned potential PET-MAD ranked its faces and endings, and with D3 chose the arrangement, and but for magnetic metals and some other magnets set the film's thinning and inner displacements and each slab's far face, which DFT holds as they are. r²SCAN+rVV10 in our DFT code (PAW, 480 eV, dipole correction) relaxed up to 6 Å on each side of the interface, and the same atoms of each slab alone, for up to three pairs of endings. The values are those of the pair with the highest work of separation less the cost of its two cuts, which is the potential's less what the bare slabs gain in DFT. Band edges are those of the unstrained bulk crystals in HSE06, plus any spin–orbit shift from r²SCAN in VASP, lined up by the atoms' potentials in each slab's middle, and followed to the interface along any field there.", "check_against_measurements": {"summary": "The valence offsets were compared with published measurements on 103 pairs, whatever face was measured, and the conduction offsets on 40, many of them derived from measured gaps. They were 0.91 and 0.93 eV off (root mean square). Half of the valence offsets were within 0.38 eV, but 19 missed by over 1 eV, and the worst by 3.9 eV. Sorted afterwards, those with a face that is said to be made neutral by a partly filled plane, or with a warning of a field, did no better than predicting no change, and those with a gap of over 6 eV were about 1.2 eV off. The work and the dipole are unchecked. About a fifth of the library was added after this comparison: most of its magnets, ordered alloys and semimetals, every crystal of over 24 atoms, and those with Pr, Nd or a noble gas.", "properties": {"valence offset": {"bar": "missed, with a mean error in a change of 0.92 eV, against a bar of 0.35 and 1.76 for predicting no change", "least_change_taken_as_resolved": "0.95 eV"}, "conduction offset": {"bar": "missed, with a mean error in a change of 0.70 eV, against a bar of 0.35 and 1.42 for predicting no change", "least_change_taken_as_resolved": "0.95 eV"}}}, "known_limit": "Our DFT code often warns that a k-mesh, which is shifted off Γ, lacks the crystal's symmetry. For 107 bulk crystals with that warning, the HSE06 gaps were within 0.1 eV of VASP's. Its effect on the slabs is untested.", "warnings": ["Nothing tests how far the two crystals would react in time, or whether this interface could be grown. Other faces, endings or oxygen contents can give very different values."], "substrate": {"formula": "CaMg2Sb2", "space_group": "P-3m1", "lattice_lengths_A": [4.652, 4.652, 7.538], "face": "(10-11)", "cells_in_the_ending": 1, "outer_planes_before_relaxing": "Mg, Sb at 0.7 Å, Ca at 1.1 Å, Sb at 1.4 Å", "on_the_relaxed_bare_face": "each element's outermost atom lies at a depth of 0.0 Å for Mg, 0.3 Å for Sb and 0.8 Å for Ca", "hse06_gap_eV": 1.17, "r2scan_rvv10_gap_without_spin_orbit_coupling_eV": 1.15, "spin_orbit_coupling_included": true, "bare_ionisation_energy_eV": 3.85, "bare_electron_affinity_eV": 2.68}, "film": {"formula": "AlSb", "space_group": "F-43m", "lattice_lengths_A": [6.165, 6.165, 6.165], "face": "(110)", "cells_in_the_ending": 1, "outer_planes_before_relaxing": "AlSb, AlSb at 2.2 Å", "on_the_relaxed_bare_face": "each element's outermost atom lies at a depth of 0.0 Å for Sb and 0.8 Å for Al", "note": "The lattice lengths are the unstrained crystal's, and the bare levels the strained film's.", "hse06_gap_eV": 1.55, "r2scan_rvv10_gap_without_spin_orbit_coupling_eV": 1.45, "spin_orbit_coupling_included": true, "bare_ionisation_energy_eV": 5.05, "bare_electron_affinity_eV": 3.49}, "fit": "6 cells of AlSb(110) on 4 of CaMg₂Sb₂(10-11), with [1-10] along [2-1-1-3], in 159.0 Å² and 272 atoms; the film is strained by +1.9% and −3.2% in the plane and +1.0% along its normal", "values": {"valence_offset_eV": -0.15, "conduction_offset_eV": 0.23, "work_of_separation_J_per_m2": 0.39, "shortest_distance_across_A": 2.78, "interface_dipole_eV": 1.04, "alignment": "straddling (type I), with the lower conduction edge in CaMg₂Sb₂ and the higher valence edge in CaMg₂Sb₂"}, "standard_errors": {}, "definitions": {"valence_offset_eV": "The film's valence edge less the substrate's.", "conduction_offset_eV": "The film's conduction edge less the substrate's.", "work_of_separation_J_per_m2": "The energy to part the interface into two relaxed slabs, with the film still strained.", "shortest_distance_across_A": "The shortest distance between an atom of the substrate and one of the film.", "interface_dipole_eV": "How far joining raises the film's levels against the substrate's, from where a common vacuum level puts them."}, "search": ["the learned potential PET-MAD, with D3's dispersion, relaxed 32 placings, and has a work of separation of 0.45 J/m² for this one", "CaMg₂Sb₂ ends, before relaxing and in one cell of its face, in Mg, Sb at 0.7 Å, Ca at 1.1 Å, Sb at 1.4 Å", "AlSb ends, before relaxing and in one cell of its face, in AlSb, AlSb at 2.2 Å"], "other_endings": [], "bonding": "shortest distance across 2.78 Å (Sb–Mg, the film's atom first); contacts within 1.17 times their covalent radii and 0.7 Å of both atoms' shortest: Sb–Mg 2.5 per nm² at 2.78–3.23 Å, Al–Sb 1.9 per nm² at 2.84–2.91 Å, Al–Mg 0.6 per nm² at 3.06 Å, Sb–Ca 1.9 per nm² at 3.12–3.52 Å", "structure": {"cell_A": [[2.326, 8.547, 0.0], [-16.281, 8.547, 0.0], [0.0, 0.0, 60.48]], "symbols": "Mg Sb Ca Sb Mg Mg Sb Ca Sb Mg Mg Sb Ca Sb Mg Mg Sb Ca Sb Mg Mg Sb Ca Sb Mg Mg Sb Ca Sb Mg Mg Sb Ca Sb Mg Mg Sb Ca Sb Mg Mg Sb Ca Sb Mg Mg Sb Ca Sb Mg Mg Sb Ca Sb Mg Mg Sb Ca Sb Mg Mg Sb Ca Sb Mg Mg Sb Ca Sb Mg Mg Sb Ca Sb Mg Mg Sb Ca Sb Mg Mg Sb Ca Sb Mg Mg Sb Ca Sb Mg Mg Sb Ca Sb Mg Mg Sb Ca Sb Mg Mg Sb Ca Sb Mg Mg Sb Ca Sb Mg Mg Sb Ca Sb Mg Mg Sb Ca Sb Mg Mg Sb Ca Sb Mg Mg Sb Ca Sb Mg Mg Sb Ca Sb Mg Mg Sb Ca Sb Mg Al Sb Al Sb Al Sb Al Sb Al Sb Al Sb Al Sb Al Sb Al Sb Al Sb Al Sb Al Sb Al Sb Al Sb Al Sb Al Sb Al Sb Al Sb Al Sb Al Sb Al Sb Al Sb Al Sb Al Sb Al Sb Al Sb Al Sb Al Sb Al Sb Al Sb Al Sb Al Sb Al Sb Al Sb Al Sb Al Sb Al Sb Al Sb Al Sb Al Sb Al Sb Al Sb Al Sb Al Sb Al Sb Al Sb Al Sb Al Sb Al Sb Al Sb Al Sb Al Sb Al Sb Al Sb Al Sb Al Sb Al Sb Al Sb Al Sb Al Sb Al Sb Al Sb Al Sb Al Sb Al Sb Al Sb", "substrate_atoms": 140, "positions_from_the_learned_potential_A": [[-11.63, 10.58, 6.5], [-9.3, 12.04, 6.87], [-11.63, 14.3, 7.34], [-11.63, 7.97, 7.44], [-9.3, 9.36, 8.31], [-9.3, 12.4, 9.71], [-11.63, 13.88, 10.48], [-11.63, 7.62, 10.75], [-9.3, 9.87, 11.1], [-11.63, 11.32, 11.84], [-11.63, 14.33, 13.28], [-11.63, 7.23, 14.03], [-9.3, 9.5, 14.34], [-11.63, 11.77, 14.65], [-9.3, 13.22, 15.4], [-11.63, 7.68, 16.83], [-9.3, 9.13, 17.58], [-11.63, 11.4, 17.89], [-9.3, 13.66, 18.2], [-11.63, 15.12, 18.95], [-9.3, 9.58, 20.38], [-11.63, 11.03, 21.13], [-9.3, 13.3, 21.44], [-11.63, 15.56, 21.75], [-11.63, 8.47, 22.5], [-11.63, 11.48, 23.94], [-9.29, 12.91, 24.68], [-11.61, 15.18, 24.88], [-11.6, 8.94, 25.33], [-9.32, 10.43, 26.13], [-9.29, 13.54, 27.47], [-11.67, 14.94, 27.94], [-11.72, 8.57, 28.61], [-9.34, 11.04, 29.14], [-11.81, 12.55, 29.37], [-6.98, 10.58, 6.5], [-4.65, 12.04, 6.87], [-9.3, 5.76, 7.34], [-6.98, 7.97, 7.44], [-4.65, 9.36, 8.31], [-6.98, 3.86, 9.71], [-9.3, 5.33, 10.48], [-6.98, 7.62, 10.75], [-4.65, 9.87, 11.1], [-6.98, 11.32, 11.84], [-9.3, 5.78, 13.28], [-6.98, 7.23, 14.03], [-4.65, 9.5, 14.34], [-6.98, 11.77, 14.65], [-6.98, 4.67, 15.4], [-6.98, 7.68, 16.83], [-4.65, 9.13, 17.58], [-6.98, 11.4, 17.89], [-6.98, 5.12, 18.2], [-9.3, 6.57, 18.95], [-4.65, 9.58, 20.38], [-6.98, 11.03, 21.13], [-6.98, 4.75, 21.44], [-9.3, 7.02, 21.75], [-6.98, 8.47, 22.5], [-6.98, 11.48, 23.94], [-6.95, 4.37, 24.8], [-9.29, 6.65, 25.03], [-6.97, 8.95, 25.38], [-4.61, 10.34, 26.09], [-6.92, 4.93, 27.66], [-9.32, 6.44, 28.21], [-7.05, 8.61, 28.61], [-4.5, 10.77, 28.94], [-6.94, 12.51, 29.58], [-0.0, 2.03, 6.5], [-13.96, 12.04, 6.87], [-0.0, 5.76, 7.34], [-13.96, 16.52, 7.44], [-13.96, 9.36, 8.31], [-13.95, 12.4, 9.71], [-0.0, 5.33, 10.48], [-13.95, 16.17, 10.75], [-13.96, 9.87, 11.1], [0.0, 2.77, 11.84], [-0.0, 5.78, 13.28], [-13.96, 15.78, 14.03], [-13.96, 9.5, 14.34], [-0.0, 3.22, 14.65], [-13.96, 13.22, 15.4], [-13.96, 16.23, 16.83], [-13.96, 9.13, 17.58], [-0.0, 2.85, 17.89], [-13.96, 13.66, 18.2], [0.0, 6.57, 18.95], [-13.96, 9.58, 20.38], [0.0, 2.48, 21.13], [-13.96, 13.3, 21.44], [-0.0, 7.02, 21.75], [-13.96, 17.01, 22.5], [-0.0, 2.93, 23.94], [-13.98, 12.95, 24.57], [-0.01, 6.61, 24.94], [0.0, 0.32, 25.22], [-13.97, 10.37, 25.95], [-14.0, 13.37, 27.34], [0.05, 6.02, 28.64], [-13.9, 16.99, 28.33], [-13.98, 10.82, 28.71], [-0.12, 3.3, 29.44], [-2.33, 10.58, 6.5], [-2.33, 3.49, 6.87], [-4.65, 5.76, 7.34], [-2.33, 7.97, 7.44], [-0.0, 9.36, 8.31], [-2.32, 3.86, 9.71], [-4.65, 5.33, 10.48], [-2.33, 7.62, 10.75], [-2.33, 1.32, 11.1], [-4.65, 2.77, 11.84], [-4.65, 5.78, 13.28], [-2.33, 7.23, 14.03], [-0.0, 9.5, 14.34], [-4.65, 3.22, 14.65], [-2.33, 4.67, 15.4], [-2.33, 7.68, 16.83], [0.0, 9.13, 17.58], [-4.65, 2.85, 17.89], [-2.33, 5.12, 18.2], [-4.65, 6.57, 18.95], [-0.0, 9.58, 20.38], [-4.65, 2.48, 21.13], [-2.33, 4.75, 21.44], [-4.65, 7.02, 21.75], [-2.33, 8.47, 22.5], [-4.65, 2.93, 23.94], [-2.35, 4.42, 24.71], [-4.69, 6.65, 24.96], [-2.36, 8.81, 25.31], [-2.34, 1.75, 25.8], [-2.33, 4.7, 27.59], [-4.64, 6.18, 28.89], [-2.29, 8.37, 28.64], [-2.32, 1.95, 28.5], [-4.34, 3.45, 29.78], [-12.03, 7.85, 53.18], [-12.63, 10.3, 53.98], [-13.87, 10.55, 51.62], [-15.9, 8.8, 51.47], [-11.59, 7.72, 49.3], [-12.45, 10.23, 49.34], [-13.89, 10.57, 47.12], [-15.91, 8.81, 47.12], [-11.56, 7.72, 44.92], [-12.43, 10.24, 44.92], [-13.89, 10.57, 42.72], [-15.91, 8.81, 42.72], [-11.56, 7.72, 40.52], [-12.43, 10.24, 40.52], [-13.89, 10.57, 38.32], [-15.91, 8.81, 38.32], [-11.63, 7.75, 36.18], [-12.48, 10.29, 36.06], [-13.9, 10.58, 33.77], [-15.88, 8.78, 33.83], [-11.84, 7.48, 32.36], [-12.33, 9.96, 31.71], [0.76, 9.28, 53.18], [-2.16, 3.18, 53.98], [-3.4, 3.43, 51.62], [-3.11, 10.22, 51.47], [-1.12, 0.59, 49.3], [-1.99, 3.11, 49.34], [-3.42, 3.45, 47.12], [-3.12, 10.24, 47.12], [-1.1, 0.6, 44.92], [-1.96, 3.11, 44.92], [-3.42, 3.45, 42.72], [-3.12, 10.24, 42.72], [-1.1, 0.6, 40.52], [-1.96, 3.11, 40.52], [-3.42, 3.45, 38.32], [-3.12, 10.24, 38.32], [-1.06, 0.57, 36.09], [-1.9, 3.1, 36.17], [-3.44, 3.58, 34.1], [-3.13, 10.35, 33.88], [-1.58, 1.0, 32.26], [-2.16, 3.53, 31.76], [-10.87, 12.13, 53.18], [-11.46, 14.58, 53.98], [-12.7, 14.83, 51.62], [-14.74, 13.07, 51.47], [-10.42, 11.99, 49.3], [-11.29, 14.51, 49.34], [-12.73, 14.84, 47.12], [-14.75, 13.08, 47.12], [-10.4, 12.0, 44.92], [-11.26, 14.51, 44.92], [-12.73, 14.84, 42.72], [-14.75, 13.08, 42.72], [-10.4, 12.0, 40.52], [-11.26, 14.51, 40.52], [-12.73, 14.84, 38.32], [-14.75, 13.08, 38.32], [-10.4, 11.99, 36.1], [-11.3, 14.51, 36.09], [-12.74, 14.73, 33.84], [-14.85, 13.11, 33.65], [-10.22, 11.62, 31.82], [-11.25, 14.17, 31.72], [-0.4, 5.01, 53.18], [-1.0, 7.45, 53.98], [-2.24, 7.7, 51.62], [-4.27, 5.95, 51.47], [0.04, 4.87, 49.3], [-0.82, 7.38, 49.34], [-2.26, 7.72, 47.12], [-4.28, 5.96, 47.12], [0.07, 4.87, 44.92], [-0.8, 7.39, 44.92], [-2.26, 7.72, 42.72], [-4.28, 5.96, 42.72], [0.07, 4.87, 40.52], [-0.8, 7.39, 40.52], [-2.26, 7.72, 38.32], [-4.28, 5.96, 38.32], [0.12, 4.86, 36.04], [-0.77, 7.38, 36.13], [-2.33, 7.84, 34.03], [-4.32, 6.06, 33.86], [-0.17, 5.43, 31.58], [-1.16, 7.84, 31.68], [-6.21, 6.43, 53.18], [-6.81, 8.88, 53.98], [-8.05, 9.13, 51.62], [-10.09, 7.37, 51.47], [-5.77, 6.29, 49.3], [-6.64, 8.81, 49.34], [-8.07, 9.15, 47.12], [-10.1, 7.39, 47.12], [-5.75, 6.3, 44.92], [-6.61, 8.81, 44.92], [-8.07, 9.15, 42.72], [-10.1, 7.39, 42.72], [-5.75, 6.3, 40.52], [-6.61, 8.81, 40.52], [-8.07, 9.15, 38.32], [-10.1, 7.39, 38.32], [-5.72, 6.31, 36.11], [-6.55, 8.8, 36.18], [-7.98, 9.02, 33.97], [-9.99, 7.26, 34.15], [-5.72, 6.34, 31.55], [-6.72, 8.79, 31.69], [-5.05, 10.7, 53.18], [-7.98, 4.61, 53.98], [-9.21, 4.86, 51.62], [-8.92, 11.65, 51.47], [-4.61, 10.57, 49.3], [-7.8, 4.53, 49.34], [-9.24, 4.87, 47.12], [-8.94, 11.66, 47.12], [-4.59, 10.57, 44.92], [-7.77, 4.54, 44.92], [-9.24, 4.87, 42.72], [-8.94, 11.66, 42.72], [-4.59, 10.57, 40.52], [-7.77, 4.54, 40.52], [-9.24, 4.87, 38.32], [-8.94, 11.66, 38.32], [-4.55, 10.57, 36.11], [-7.69, 4.52, 36.23], [-6.8, 13.32, 34.06], [-8.78, 11.53, 34.01], [-4.8, 10.62, 31.74], [-7.79, 4.62, 31.84]], "relaxed_positions_A": [[-11.63, 10.58, 6.5], [-9.3, 12.04, 6.87], [-11.63, 14.3, 7.34], [-11.63, 7.97, 7.44], [-9.3, 9.36, 8.31], [-9.3, 12.4, 9.71], [-11.63, 13.88, 10.48], [-11.63, 7.62, 10.75], [-9.3, 9.87, 11.1], [-11.63, 11.32, 11.84], [-11.63, 14.33, 13.28], [-11.63, 7.23, 14.03], [-9.3, 9.5, 14.34], [-11.63, 11.77, 14.65], [-9.3, 13.22, 15.4], [-11.63, 7.68, 16.83], [-9.3, 9.13, 17.58], [-11.63, 11.4, 17.89], [-9.3, 13.66, 18.2], [-11.63, 15.12, 18.95], [-9.3, 9.58, 20.38], [-11.63, 11.03, 21.13], [-9.3, 13.3, 21.44], [-11.63, 15.56, 21.75], [-11.63, 8.47, 22.5], [-11.63, 11.48, 23.94], [-9.28, 12.91, 24.69], [-11.61, 15.18, 24.89], [-11.6, 8.95, 25.31], [-9.33, 10.42, 26.16], [-9.3, 13.53, 27.5], [-11.69, 14.91, 27.95], [-11.75, 8.57, 28.59], [-9.34, 11.05, 29.17], [-11.84, 12.52, 29.4], [-6.98, 10.58, 6.5], [-4.65, 12.04, 6.87], [-9.3, 5.76, 7.34], [-6.98, 7.97, 7.44], [-4.65, 9.36, 8.31], [-6.98, 3.86, 9.71], [-9.3, 5.33, 10.48], [-6.98, 7.62, 10.75], [-4.65, 9.87, 11.1], [-6.98, 11.32, 11.84], [-9.3, 5.78, 13.28], [-6.98, 7.23, 14.03], [-4.65, 9.5, 14.34], [-6.98, 11.77, 14.65], [-6.98, 4.67, 15.4], [-6.98, 7.68, 16.83], [-4.65, 9.13, 17.58], [-6.98, 11.4, 17.89], [-6.98, 5.12, 18.2], [-9.3, 6.57, 18.95], [-4.65, 9.58, 20.38], [-6.98, 11.03, 21.13], [-6.98, 4.75, 21.44], [-9.3, 7.02, 21.75], [-6.98, 8.47, 22.5], [-6.98, 11.48, 23.94], [-6.95, 4.36, 24.82], [-9.31, 6.65, 25.05], [-6.97, 8.95, 25.38], [-4.6, 10.33, 26.13], [-6.93, 4.92, 27.69], [-9.33, 6.44, 28.24], [-7.07, 8.61, 28.65], [-4.51, 10.77, 28.97], [-6.95, 12.52, 29.63], [-0.0, 2.03, 6.5], [-13.96, 12.04, 6.87], [-0.0, 5.76, 7.34], [-13.96, 16.52, 7.44], [-13.96, 9.36, 8.31], [-13.95, 12.4, 9.71], [-0.0, 5.33, 10.48], [-13.95, 16.17, 10.75], [-13.96, 9.87, 11.1], [0.0, 2.77, 11.84], [0.0, 5.78, 13.28], [-13.96, 15.78, 14.03], [-13.96, 9.5, 14.34], [0.0, 3.22, 14.65], [-13.96, 13.22, 15.4], [-13.96, 16.23, 16.83], [-13.96, 9.13, 17.58], [0.0, 2.85, 17.89], [-13.96, 13.66, 18.2], [0.0, 6.57, 18.95], [-13.96, 9.58, 20.38], [0.0, 2.48, 21.13], [-13.96, 13.3, 21.44], [0.0, 7.02, 21.75], [-13.96, 17.01, 22.5], [0.0, 2.93, 23.94], [-13.99, 12.95, 24.56], [-0.01, 6.6, 24.95], [-0.01, 0.31, 25.21], [-13.98, 10.37, 25.91], [-14.0, 13.37, 27.34], [0.04, 6.06, 28.62], [-13.89, 17.0, 28.31], [-13.97, 10.81, 28.65], [-0.07, 3.33, 29.37], [-2.33, 10.58, 6.5], [-2.33, 3.49, 6.87], [-4.65, 5.76, 7.34], [-2.33, 7.97, 7.44], [-0.0, 9.36, 8.31], [-2.32, 3.86, 9.71], [-4.65, 5.33, 10.48], [-2.33, 7.62, 10.75], [-2.33, 1.32, 11.1], [-4.65, 2.77, 11.84], [-4.65, 5.78, 13.28], [-2.33, 7.23, 14.03], [0.0, 9.5, 14.34], [-4.65, 3.22, 14.65], [-2.33, 4.67, 15.4], [-2.33, 7.68, 16.83], [0.0, 9.13, 17.58], [-4.65, 2.85, 17.89], [-2.33, 5.12, 18.2], [-4.65, 6.57, 18.95], [0.0, 9.58, 20.38], [-4.65, 2.48, 21.13], [-2.33, 4.75, 21.44], [-4.65, 7.02, 21.75], [-2.33, 8.47, 22.5], [-4.65, 2.93, 23.94], [-2.36, 4.42, 24.73], [-4.69, 6.65, 24.95], [-2.36, 8.8, 25.3], [-2.34, 1.73, 25.83], [-2.34, 4.72, 27.6], [-4.65, 6.19, 28.92], [-2.29, 8.4, 28.63], [-2.31, 1.96, 28.54], [-4.34, 3.46, 29.81], [-12.0, 7.86, 53.24], [-12.6, 10.3, 54.04], [-13.83, 10.55, 51.68], [-15.87, 8.8, 51.54], [-11.55, 7.72, 49.36], [-12.42, 10.23, 49.41], [-13.86, 10.57, 47.18], [-15.88, 8.81, 47.18], [-11.53, 7.72, 44.98], [-12.39, 10.24, 44.98], [-13.86, 10.57, 42.78], [-15.88, 8.81, 42.78], [-11.53, 7.72, 40.58], [-12.39, 10.24, 40.58], [-13.86, 10.57, 38.38], [-15.88, 8.81, 38.38], [-11.6, 7.75, 36.22], [-12.46, 10.28, 36.12], [-13.87, 10.56, 33.83], [-15.89, 8.77, 33.87], [-11.8, 7.49, 32.37], [-12.3, 9.98, 31.77], [0.8, 9.28, 53.24], [-2.13, 3.18, 54.04], [-3.37, 3.43, 51.68], [-3.08, 10.22, 51.54], [-1.09, 0.6, 49.36], [-1.96, 3.11, 49.41], [-3.39, 3.45, 47.18], [-3.09, 10.24, 47.18], [-1.06, 0.6, 44.98], [-1.93, 3.11, 44.98], [-3.39, 3.45, 42.78], [-3.09, 10.24, 42.78], [-1.06, 0.6, 40.58], [-1.93, 3.11, 40.58], [-3.39, 3.45, 38.38], [-3.09, 10.24, 38.38], [-1.04, 0.58, 36.15], [-1.87, 3.11, 36.23], [-3.43, 3.59, 34.16], [-3.12, 10.35, 33.93], [-1.57, 0.96, 32.23], [-2.17, 3.51, 31.82], [-10.83, 12.13, 53.24], [-11.43, 14.58, 54.04], [-12.67, 14.83, 51.68], [-14.71, 13.07, 51.54], [-10.39, 11.99, 49.36], [-11.26, 14.51, 49.41], [-12.69, 14.85, 47.18], [-14.72, 13.09, 47.18], [-10.37, 12.0, 44.98], [-11.23, 14.51, 44.98], [-12.69, 14.85, 42.78], [-14.72, 13.09, 42.78], [-10.37, 12.0, 40.58], [-11.23, 14.51, 40.58], [-12.69, 14.85, 38.38], [-14.72, 13.09, 38.38], [-10.37, 11.98, 36.15], [-11.28, 14.5, 36.16], [-12.7, 14.73, 33.9], [-14.83, 13.11, 33.71], [-10.22, 11.66, 31.87], [-11.25, 14.2, 31.74], [-0.37, 5.01, 53.24], [-0.97, 7.46, 54.04], [-2.2, 7.71, 51.68], [-4.24, 5.95, 51.54], [0.08, 4.87, 49.36], [-0.79, 7.38, 49.41], [-2.23, 7.72, 47.18], [-4.25, 5.96, 47.18], [0.1, 4.87, 44.98], [-0.76, 7.39, 44.98], [-2.23, 7.72, 42.78], [-4.25, 5.96, 42.78], [0.1, 4.87, 40.58], [-0.76, 7.39, 40.58], [-2.23, 7.72, 38.38], [-4.25, 5.96, 38.38], [0.14, 4.87, 36.1], [-0.75, 7.38, 36.18], [-2.29, 7.84, 34.07], [-4.31, 6.07, 33.91], [-0.18, 5.4, 31.62], [-1.18, 7.82, 31.68], [-6.18, 6.43, 53.24], [-6.78, 8.88, 54.04], [-8.02, 9.13, 51.68], [-10.05, 7.37, 51.54], [-5.74, 6.29, 49.36], [-6.61, 8.81, 49.41], [-8.04, 9.15, 47.18], [-10.07, 7.39, 47.18], [-5.72, 6.3, 44.98], [-6.58, 8.81, 44.98], [-8.04, 9.15, 42.78], [-10.07, 7.39, 42.78], [-5.72, 6.3, 40.58], [-6.58, 8.81, 40.58], [-8.04, 9.15, 38.38], [-10.07, 7.39, 38.38], [-5.69, 6.31, 36.17], [-6.53, 8.8, 36.24], [-7.96, 9.03, 34.04], [-9.96, 7.26, 34.17], [-5.7, 6.35, 31.57], [-6.73, 8.8, 31.74], [-5.02, 10.7, 53.24], [-7.94, 4.61, 54.04], [-9.18, 4.86, 51.68], [-8.89, 11.65, 51.54], [-4.58, 10.57, 49.36], [-7.77, 4.54, 49.41], [-9.21, 4.87, 47.18], [-8.9, 11.66, 47.18], [-4.55, 10.57, 44.98], [-7.74, 4.54, 44.98], [-9.21, 4.87, 42.78], [-8.9, 11.66, 42.78], [-4.55, 10.57, 40.58], [-7.74, 4.54, 40.58], [-9.21, 4.87, 38.38], [-8.9, 11.66, 38.38], [-4.53, 10.58, 36.18], [-7.66, 4.53, 36.29], [-6.76, 13.33, 34.12], [-8.76, 11.55, 34.06], [-4.79, 10.62, 31.79], [-7.77, 4.63, 31.88]], "largest_force_eV_per_A": 0.013}, "run_times": ["structure search with the learned potential PET-MAD and D3 (272 atoms): 394 s on 16 vCPUs (Intel Xeon).", "r²SCAN+rVV10 potentials and edges of a bulk crystal in our DFT code, 2 runs (2 to 5 atoms): 6 to 8 s each on 16 vCPUs (AMD EPYC, Intel Xeon).", "HSE06 band edges of a bulk crystal in our DFT code, 2 runs (2 to 5 atoms): 7 to 15 s each on 16 vCPUs (AMD EPYC).", "r²SCAN+rVV10 relaxation of a slab in our DFT code, 3 runs (132 to 272 atoms): 160 to 1,391 s each on 16 vCPUs (AMD EPYC, Intel Xeon).", "r²SCAN+rVV10 single point of a slab in our DFT code (272 atoms): 407 s on 60 vCPUs (Intel Xeon).", "r²SCAN+rVV10 single point of a slab in our DFT code, 2 runs (132 to 140 atoms): 147 to 159 s each on 16 vCPUs (AMD EPYC)."]}